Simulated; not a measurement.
{"material": "F-43m AlP(100) on I4₁/a SrMoO₄(001)", "family": "junctions of semiconductors and insulators", "design": {"substrate": "SrMoO4", "film": "AlP", "fit": 1}, "method": "One abrupt interface between two stoichiometric slabs in vacuum, at 0 K, with the film strained to the substrate. Indices are on the axes of each space group's standard setting. Each crystal was relaxed beforehand in r²SCAN+rVV10 in VASP. The learned potential PET-MAD ranked its faces and endings, and with D3 chose the arrangement, and but for magnetic metals and some other magnets set the film's thinning and inner displacements and each slab's far face, which DFT holds as they are. r²SCAN+rVV10 in our DFT code (PAW, 480 eV, dipole correction) relaxed up to 6 Å on each side of the interface, and the same atoms of each slab alone, for up to three pairs of endings. The values are those of the pair with the highest work of separation less the cost of its two cuts, which is the potential's less what the bare slabs gain in DFT. Band edges are those of the unstrained bulk crystals in HSE06, plus any spin–orbit shift from r²SCAN in VASP, lined up by the atoms' potentials in each slab's middle, and followed to the interface along any field there.", "check_against_measurements": {"summary": "The valence offsets were compared with published measurements on 103 pairs, whatever face was measured, and the conduction offsets on 40, many of them derived from measured gaps. They were 0.91 and 0.93 eV off (root mean square). Half of the valence offsets were within 0.38 eV, but 19 missed by over 1 eV, and the worst by 3.9 eV. Sorted afterwards, those with a face that is said to be made neutral by a partly filled plane, or with a warning of a field, did no better than predicting no change, and those with a gap of over 6 eV were about 1.2 eV off. The work and the dipole are unchecked. About a fifth of the library was added after this comparison: most of its magnets, ordered alloys and semimetals, every crystal of over 24 atoms, and those with Pr, Nd or a noble gas.", "properties": {"valence offset": {"bar": "missed, with a mean error in a change of 0.92 eV, against a bar of 0.35 and 1.76 for predicting no change", "least_change_taken_as_resolved": "0.95 eV"}, "conduction offset": {"bar": "missed, with a mean error in a change of 0.70 eV, against a bar of 0.35 and 1.42 for predicting no change", "least_change_taken_as_resolved": "0.95 eV"}}}, "known_limit": "Our DFT code often warns that a k-mesh, which is shifted off Γ, lacks the crystal's symmetry. For 107 bulk crystals with that warning, the HSE06 gaps were within 0.1 eV of VASP's. Its effect on the slabs is untested.", "warnings": ["Nothing tests how far the two crystals would react in time, or whether this interface could be grown. Other faces, endings or oxygen contents can give very different values."], "caution": "Some of these results are doubtful; see the notes after them.", "substrate": {"formula": "SrMoO4", "space_group": "I4_1/a", "lattice_lengths_A": [5.392, 5.392, 11.893], "face": "(001)", "cells_in_the_ending": 1, "outer_planes_before_relaxing": "O₂, SrMo at 1.0 Å, O₂ at 2.0 Å, O₂ at 3.0 Å", "on_the_relaxed_bare_face": "each element's outermost atom lies at a depth of 0.0 Å for O, 1.0 Å for Sr and 1.0 Å for Mo", "hse06_gap_eV": 5.18, "r2scan_rvv10_gap_without_spin_orbit_coupling_eV": 4.1, "spin_orbit_coupling_included": true, "bare_ionisation_energy_eV": 8.21, "bare_electron_affinity_eV": 3.02}, "film": {"formula": "AlP", "space_group": "F-43m", "lattice_lengths_A": [5.464, 5.464, 5.464], "face": "(100)", "cells_in_the_ending": 2, "outer_planes_before_relaxing": "Al, P₂ at 1.4 Å, Al₂ at 2.7 Å", "on_the_relaxed_bare_face": "each element's outermost atom lies at a depth of 0.0 Å for Al and 0.1 Å for P", "note": "The lattice lengths are the unstrained crystal's, and the bare levels the strained film's.", "hse06_gap_eV": 2.27, "r2scan_rvv10_gap_without_spin_orbit_coupling_eV": 1.86, "spin_orbit_coupling_included": false, "bare_ionisation_energy_eV": 5.97, "bare_electron_affinity_eV": 3.71}, "fit": "2 cells of AlP(100) on 1 of SrMoO₄(001), with [001] along [100], in 29.1 Å² and 70 atoms; the film is strained by −1.3% and −1.3% in the plane and +1.3% along its normal", "values": {"valence_offset_eV": 3.92, "conduction_offset_eV": 1.01, "work_of_separation_J_per_m2": 1.52, "shortest_distance_across_A": 1.84, "interface_dipole_eV": 1.69, "alignment": "staggered (type II), with the lower conduction edge in SrMoO₄ and the higher valence edge in AlP"}, "standard_errors": {}, "definitions": {"valence_offset_eV": "The film's valence edge less the substrate's.", "conduction_offset_eV": "The film's conduction edge less the substrate's.", "work_of_separation_J_per_m2": "The energy to part the interface into two relaxed slabs, with the film still strained.", "shortest_distance_across_A": "The shortest distance between an atom of the substrate and one of the film.", "interface_dipole_eV": "How far joining raises the film's levels against the substrate's, from where a common vacuum level puts them."}, "search": ["the learned potential PET-MAD, with D3's dispersion, relaxed 32 placings of 2 pairs of endings, and has a work of separation of 1.56 J/m² for this one", "SrMoO₄ ends, before relaxing and in one cell of its face, in O₂, SrMo at 1.0 Å, O₂ at 2.0 Å, O₂ at 3.0 Å", "AlP(100) is made neutral by a partly filled outer plane, and ends, before relaxing and in 2 cells of its face, in Al, P₂ at 1.4 Å, Al₂ at 2.7 Å"], "other_endings": ["in the same DFT with AlP ending in P, Al₂ at 1.4 Å, P₂ at 2.7 Å, which ranks 0.46 J/m² behind: valence offset +3.45 eV, conduction offset +0.54 eV, dipole +2.60 eV and work of separation 1.36 J/m², with a bare ionisation energy of 7.35 eV for AlP and Al–O nearest across (its joined cell's furthest atom, of O, moved 2.23 Å; less sure, for states deep in a bare slab's gap and a rearranged joined cell)"], "bonding": "shortest distance across 1.84 Å (Al–O, the film's atom first); contacts within 1.17 times their covalent radii and 0.7 Å of both atoms' shortest: Al–O 6.9 per nm² at 1.84 Å, P–Sr 6.9 per nm² at 3.37–3.39 Å", "structure": {"cell_A": [[5.392, 0.0, 0.0], [0.0, 5.392, 0.0], [0.0, 0.0, 51.84]], "symbols": "O O Sr Mo O O O O Sr Mo O O O O Sr Mo O O O O Sr Mo O O O O Sr Mo O O O O Sr Mo O O O O Sr Mo O O Al P P Al Al P P Al Al P P Al Al P P Al Al P P Al Al P P Al Al P P Al", "substrate_atoms": 42, "positions_from_the_learned_potential_A": [[0.83, 4.21, 6.76], [4.55, 1.18, 6.76], [2.69, 2.7, 7.73], [5.39, 0.0, 7.75], [4.1, 4.54, 8.67], [1.29, 0.85, 8.67], [1.27, 3.49, 9.69], [4.12, 1.9, 9.69], [2.69, 0.0, 10.65], [5.39, 2.7, 10.65], [4.63, 3.95, 11.63], [0.76, 1.44, 11.63], [3.46, 1.42, 12.66], [1.93, 3.97, 12.66], [5.39, 5.39, 13.64], [2.7, 2.7, 13.64], [1.42, 1.93, 14.62], [3.97, 3.46, 14.62], [3.97, 0.76, 15.63], [1.42, 4.63, 15.63], [5.39, 2.7, 16.61], [2.7, 5.39, 16.61], [1.93, 1.27, 17.59], [3.46, 4.12, 17.59], [0.76, 4.12, 18.6], [4.63, 1.27, 18.6], [2.7, 2.7, 19.58], [5.39, 5.39, 19.58], [4.12, 4.63, 20.56], [1.27, 0.76, 20.56], [1.31, 3.45, 21.62], [4.08, 1.94, 21.61], [2.69, 0.0, 22.54], [5.39, 2.7, 22.54], [4.68, 3.98, 23.52], [0.71, 1.41, 23.53], [3.35, 1.41, 24.74], [2.05, 3.98, 24.75], [5.39, 5.39, 25.51], [2.7, 2.7, 25.74], [1.18, 1.92, 26.44], [4.23, 3.45, 26.44], [2.71, 2.68, 45.08], [1.18, 4.22, 45.08], [4.26, 1.14, 45.08], [2.73, 5.37, 43.65], [0.03, 2.68, 43.65], [1.39, 1.34, 42.25], [4.06, 4.01, 42.24], [2.72, 2.68, 40.85], [0.03, 5.37, 40.88], [1.38, 4.02, 39.48], [4.07, 1.33, 39.48], [2.72, 5.37, 38.1], [0.03, 2.68, 38.1], [1.38, 1.33, 36.72], [4.07, 4.02, 36.72], [2.72, 2.68, 35.33], [0.03, 5.37, 35.33], [1.38, 4.02, 33.95], [4.07, 1.33, 33.95], [2.72, 5.37, 32.54], [0.03, 2.68, 32.56], [1.37, 1.35, 31.2], [4.08, 4.01, 31.19], [2.72, 2.68, 29.76], [0.03, 5.38, 29.8], [1.51, 4.2, 28.41], [3.93, 1.15, 28.42], [0.01, 2.69, 27.65]], "relaxed_positions_A": [[0.83, 4.21, 6.76], [4.55, 1.18, 6.76], [2.69, 2.7, 7.73], [5.39, 0.0, 7.75], [4.1, 4.54, 8.67], [1.29, 0.85, 8.67], [1.27, 3.49, 9.69], [4.12, 1.9, 9.69], [2.69, 0.0, 10.65], [5.39, 2.7, 10.65], [4.63, 3.95, 11.63], [0.76, 1.44, 11.63], [3.46, 1.42, 12.66], [1.93, 3.97, 12.66], [5.39, 5.39, 13.64], [2.7, 2.7, 13.64], [1.42, 1.93, 14.62], [3.97, 3.46, 14.62], [3.97, 0.76, 15.63], [1.42, 4.63, 15.63], [5.39, 2.7, 16.61], [2.7, 5.39, 16.61], [1.93, 1.27, 17.59], [3.46, 4.12, 17.59], [0.76, 4.12, 18.6], [4.63, 1.27, 18.6], [2.7, 2.7, 19.58], [5.39, 5.39, 19.58], [4.12, 4.63, 20.56], [1.27, 0.76, 20.56], [1.31, 3.45, 21.58], [4.08, 1.94, 21.57], [2.7, 0.0, 22.6], [5.39, 2.69, 22.51], [4.69, 3.98, 23.49], [0.71, 1.41, 23.49], [3.35, 1.41, 24.75], [2.05, 3.98, 24.75], [5.39, 5.39, 25.53], [2.7, 2.7, 25.76], [1.17, 1.91, 26.41], [4.24, 3.46, 26.42], [2.71, 2.68, 45.02], [1.18, 4.23, 45.03], [4.25, 1.15, 45.03], [2.72, 5.38, 43.6], [0.02, 2.68, 43.6], [1.38, 1.35, 42.19], [4.06, 4.01, 42.19], [2.72, 2.68, 40.8], [0.03, 5.38, 40.82], [1.37, 4.03, 39.43], [4.07, 1.33, 39.43], [2.72, 5.37, 38.05], [0.02, 2.68, 38.05], [1.37, 1.33, 36.66], [4.07, 4.03, 36.66], [2.72, 2.68, 35.28], [0.02, 5.37, 35.28], [1.37, 4.03, 33.9], [4.07, 1.33, 33.9], [2.72, 5.37, 32.49], [0.02, 2.68, 32.52], [1.36, 1.35, 31.12], [4.08, 4.01, 31.12], [2.72, 2.68, 29.71], [0.02, 5.38, 29.74], [1.53, 4.22, 28.32], [3.9, 1.14, 28.32], [0.01, 2.68, 27.62]], "largest_force_eV_per_A": 0.021}, "notes_on_the_results": {"warnings": ["AlP's bare levels, and so the dipole, are those of its partly filled plane, and may be far from a real surface's. So may the line-up, where the crystals hardly bond.", "Alone, the slab of AlP has rearranged, moving an atom of Al by 1.2 Å. Its bare levels are that slab's, and the work is measured against it."]}, "run_times": ["structure search with the learned potential PET-MAD and D3 (70 atoms): 207 s on 16 vCPUs (AMD EPYC).", "r²SCAN+rVV10 potentials and edges of a bulk crystal in our DFT code, 2 runs (2 to 12 atoms): 10 to 12 s each on 16 vCPUs (AMD EPYC, Intel Xeon).", "HSE06 band edges of a bulk crystal in our DFT code, 2 runs (2 to 12 atoms): 4 to 11 s each on 16 vCPUs (AMD EPYC).", "r²SCAN+rVV10 relaxation of a slab in our DFT code, 5 runs (28 to 70 atoms): 34 to 146 s each on 16 vCPUs (AMD EPYC).", "r²SCAN+rVV10 single point of a slab in our DFT code, 5 runs (28 to 70 atoms): 14 to 48 s each on 16 vCPUs (AMD EPYC, Intel Xeon)."]}